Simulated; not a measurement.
{"material": "P-3m1 La₂O₃(01-11) on P4/nmm WO₃(001)", "family": "junctions of semiconductors and insulators", "design": {"substrate": "WO3", "film": "La2O3", "fit": 1}, "method": "One abrupt interface between two stoichiometric slabs in vacuum, at 0 K, with the film strained to the substrate. Indices are on the axes of each space group's standard setting. Each crystal was relaxed beforehand in r²SCAN+rVV10 in VASP. The learned potential PET-MAD ranked its faces and endings, and with D3 chose the arrangement, and but for magnetic metals and some other magnets set the film's thinning and inner displacements and each slab's far face, which DFT holds as they are. r²SCAN+rVV10 in our DFT code (PAW, 480 eV, dipole correction) relaxed up to 6 Å on each side of the interface, and the same atoms of each slab alone, for up to three pairs of endings. The values are those of the pair with the highest work of separation less the cost of its two cuts, which is the potential's less what the bare slabs gain in DFT. Band edges are those of the unstrained bulk crystals in HSE06, plus any spin–orbit shift from r²SCAN in VASP, lined up by the atoms' potentials in each slab's middle, and followed to the interface along any field there.", "check_against_measurements": {"summary": "The valence offsets were compared with published measurements on 103 pairs, whatever face was measured, and the conduction offsets on 40, many of them derived from measured gaps. They were 0.91 and 0.93 eV off (root mean square). Half of the valence offsets were within 0.38 eV, but 19 missed by over 1 eV, and the worst by 3.9 eV. Sorted afterwards, those with a face that is said to be made neutral by a partly filled plane, or with a warning of a field, did no better than predicting no change, and those with a gap of over 6 eV were about 1.2 eV off. The work and the dipole are unchecked. About a fifth of the library was added after this comparison: most of its magnets, ordered alloys and semimetals, every crystal of over 24 atoms, and those with Pr, Nd or a noble gas.", "properties": {"valence offset": {"bar": "missed, with a mean error in a change of 0.92 eV, against a bar of 0.35 and 1.76 for predicting no change", "least_change_taken_as_resolved": "0.95 eV"}, "conduction offset": {"bar": "missed, with a mean error in a change of 0.70 eV, against a bar of 0.35 and 1.42 for predicting no change", "least_change_taken_as_resolved": "0.95 eV"}}}, "warnings": ["Nothing tests how far the two crystals would react in time, or whether this interface could be grown. Other faces, endings or oxygen contents can give very different values."], "caution": "Some of these results are doubtful; see the notes after them.", "substrate": {"formula": "WO3", "space_group": "P4/nmm", "lattice_lengths_A": [5.302, 5.302, 3.92], "face": "(001)", "cells_in_the_ending": 1, "outer_planes_before_relaxing": "O, WO₄ at 2.0 Å, W at 2.3 Å (the cut goes through a plane of O₂, and leaves it partly filled, with O)", "on_the_relaxed_bare_face": "each element's outermost atom lies at a depth of 0.0 Å for O and 1.7 Å for W", "hse06_gap_eV": 1.66, "r2scan_rvv10_gap_without_spin_orbit_coupling_eV": 0.94, "spin_orbit_coupling_included": true, "bare_ionisation_energy_eV": 8.54, "bare_electron_affinity_eV": 6.88}, "film": {"formula": "La2O3", "space_group": "P-3m1", "lattice_lengths_A": [3.924, 3.924, 6.077], "face": "(01-11)", "cells_in_the_ending": 1, "outer_planes_before_relaxing": "O, LaO at 0.8 Å, La at 1.2 Å, O at 1.9 Å", "on_the_relaxed_bare_face": "each element's outermost atom lies at a depth of 0.0 Å for O and 0.6 Å for La", "note": "The lattice lengths are the unstrained crystal's, and the bare levels the strained film's.", "hse06_gap_eV": 5.27, "r2scan_rvv10_gap_without_spin_orbit_coupling_eV": 4.18, "spin_orbit_coupling_included": true, "bare_ionisation_energy_eV": 5.9, "bare_electron_affinity_eV": 0.63}, "fit": "3 cells of La₂O₃(01-11) on 3 of WO₃(001), with [11-2-3] along [110], in 84.3 Å² and 249 atoms; the film is strained by +4.4% and −1.5% in the plane and −1.1% along its normal", "values": {"valence_offset_eV": 1.13, "conduction_offset_eV": 4.74, "work_of_separation_J_per_m2": 0.38, "shortest_distance_across_A": 2.47, "interface_dipole_eV": -1.51, "alignment": "staggered (type II), with the lower conduction edge in WO₃ and the higher valence edge in La₂O₃"}, "standard_errors": {"valence_offset_eV": 0.2, "conduction_offset_eV": 0.2, "interface_dipole_eV": 0.2}, "definitions": {"valence_offset_eV": "The film's valence edge less the substrate's.", "conduction_offset_eV": "The film's conduction edge less the substrate's.", "work_of_separation_J_per_m2": "The energy to part the interface into two relaxed slabs, with the film still strained.", "shortest_distance_across_A": "The shortest distance between an atom of the substrate and one of the film.", "interface_dipole_eV": "How far joining raises the film's levels against the substrate's, from where a common vacuum level puts them.", "standard_errors": "Rough allowances for tied endings, a field in a slab, charge in r²SCAN's bands or a semimetal's gap on the k-mesh. They aren't statistical, and leave out the method's own error."}, "search": ["the learned potential PET-MAD, with D3's dispersion, relaxed 32 placings, and has a work of separation of 0.74 J/m² for this one", "WO₃ ends, before relaxing and in one cell of its face, in O, WO₄ at 2.0 Å, W at 2.3 Å (the cut goes through a plane of O₂, and leaves it partly filled, with O)", "La₂O₃ ends, before relaxing and in one cell of its face, in O, LaO at 0.8 Å, La at 1.2 Å, O at 1.9 Å"], "other_endings": [], "bonding": "shortest distance across 2.47 Å (La–O, the film's atom first); contacts within 1.17 times their covalent radii and 0.7 Å of both atoms' shortest: La–O 4.7 per nm² at 2.47–3.00 Å", "structure": {"cell_A": [[5.302, 5.302, 0.0], [-10.605, 5.302, 0.0], [0.0, 0.0, 57.6]], "symbols": "O W O O O O W O O W O O O O W O O W O O O O W O O W O O O O W O O W O O O O W O O W O O O O W O O W O O O O W O O W O O O O W O O W O O O O W O O W O O O O W O O W O O O O W O O W O O O O W O O W O O O O W O O W O O O O W O O W O O O O W O O W O O O O W O O W O O O O W O O W O O O O W O O La O La O O La O La O O La O La O O La O La O O La O La O O La O La O O La O La O O La O La O O La O La O O La O La O O La O La O O La O La O O La O La O O La O La O O La O La O O La O La O O La O La O O La O La O O La O La O O La O La O O La O La O", "substrate_atoms": 144, "positions_from_the_learned_potential_A": [[-5.3, 7.95, 6.54], [-5.3, 7.96, 8.23], [-1.35, 6.6, 8.51], [-3.95, 6.6, 8.5], [-3.96, 9.31, 8.49], [-6.66, 4.0, 8.49], [-2.65, 5.3, 8.92], [-5.31, 7.96, 10.55], [-2.65, 5.3, 10.64], [-5.3, 7.95, 12.31], [-1.33, 6.63, 12.56], [-3.98, 6.63, 12.56], [-3.98, 9.28, 12.56], [-6.63, 3.98, 12.56], [-2.65, 5.3, 12.82], [-5.3, 7.95, 14.47], [-2.65, 5.3, 14.57], [-5.3, 7.95, 16.23], [-1.33, 6.63, 16.48], [-3.98, 6.63, 16.48], [-3.98, 9.28, 16.48], [-6.63, 3.98, 16.48], [-2.65, 5.3, 16.74], [-5.3, 7.95, 18.39], [-2.65, 5.3, 18.49], [-5.3, 7.95, 20.15], [-1.33, 6.63, 20.4], [-3.98, 6.63, 20.4], [-3.98, 9.28, 20.4], [-6.63, 3.98, 20.4], [-2.65, 5.3, 20.66], [-5.3, 7.95, 22.31], [-2.65, 5.3, 22.41], [-5.3, 7.95, 24.07], [-1.33, 6.63, 24.32], [-3.98, 6.63, 24.32], [-3.98, 9.28, 24.32], [-6.63, 3.98, 24.32], [-2.66, 5.3, 24.54], [-5.38, 8.05, 26.35], [-2.7, 5.25, 26.33], [-5.32, 7.96, 28.06], [-1.31, 6.66, 28.03], [-4.03, 6.63, 28.29], [-4.01, 9.24, 28.56], [-6.6, 3.95, 28.45], [-2.68, 5.26, 28.43], [-2.33, 5.54, 30.1], [-0.0, 2.65, 6.54], [0.01, 2.65, 8.23], [-6.66, 6.6, 8.51], [-9.25, 6.6, 8.5], [1.35, 4.01, 8.49], [3.94, 4.0, 8.49], [-7.95, 5.3, 8.92], [-0.0, 2.66, 10.55], [-7.95, 5.3, 10.64], [0.0, 2.65, 12.31], [-6.63, 6.63, 12.56], [1.33, 1.33, 12.56], [1.33, 3.98, 12.56], [-6.63, 9.28, 12.56], [-7.95, 5.3, 12.82], [0.0, 2.65, 14.47], [-7.95, 5.3, 14.57], [0.0, 2.65, 16.23], [-6.63, 6.63, 16.48], [1.33, 1.33, 16.48], [1.33, 3.98, 16.48], [-6.63, 9.28, 16.48], [-7.95, 5.3, 16.74], [0.0, 2.65, 18.39], [-7.95, 5.3, 18.49], [0.0, 2.65, 20.15], [-6.63, 6.63, 20.4], [1.33, 1.33, 20.4], [1.33, 3.98, 20.4], [-6.63, 9.28, 20.4], [-7.95, 5.3, 20.66], [0.0, 2.65, 22.31], [-7.95, 5.3, 22.41], [0.0, 2.65, 24.07], [-6.63, 6.63, 24.32], [1.33, 1.33, 24.32], [1.33, 3.98, 24.32], [-6.63, 9.28, 24.32], [-7.95, 5.3, 24.64], [-0.02, 2.42, 26.32], [-7.97, 5.3, 26.4], [0.0, 2.6, 28.02], [-6.63, 6.64, 28.5], [1.29, 1.3, 28.56], [1.29, 3.92, 28.31], [-6.64, 9.26, 28.59], [-7.94, 5.29, 28.78], [-7.9, 5.25, 30.51], [-0.0, 7.95, 6.54], [-5.3, 2.65, 8.23], [-1.35, 1.3, 8.51], [1.35, 6.6, 8.5], [-3.96, 4.01, 8.49], [-1.36, 4.0, 8.49], [2.66, 5.3, 8.92], [-5.31, 2.66, 10.55], [2.65, 5.3, 10.64], [-0.0, 7.95, 12.31], [-1.33, 1.33, 12.56], [1.33, 6.63, 12.56], [-3.98, 3.98, 12.56], [-1.33, 3.98, 12.56], [2.65, 5.3, 12.82], [-0.0, 7.95, 14.47], [2.65, 5.3, 14.57], [-0.0, 7.95, 16.23], [-1.33, 1.33, 16.48], [1.33, 6.63, 16.48], [-3.98, 3.98, 16.48], [-1.33, 3.98, 16.48], [2.65, 5.3, 16.74], [-0.0, 7.95, 18.39], [2.65, 5.3, 18.49], [-0.0, 7.95, 20.15], [-1.33, 1.33, 20.4], [1.33, 6.63, 20.4], [-3.98, 3.98, 20.4], [-1.33, 3.98, 20.4], [2.65, 5.3, 20.66], [-0.0, 7.95, 22.31], [2.65, 5.3, 22.41], [-0.0, 7.95, 24.07], [-1.33, 1.33, 24.32], [1.33, 6.63, 24.32], [-3.98, 3.98, 24.32], [-1.33, 3.98, 24.32], [2.66, 5.31, 24.64], [-5.19, 2.83, 26.23], [2.7, 5.31, 26.4], [-0.02, 7.94, 27.93], [-1.32, 1.34, 28.66], [1.29, 6.67, 28.35], [-4.0, 3.96, 28.51], [-1.32, 3.91, 28.26], [2.61, 5.3, 28.71], [2.28, 5.23, 30.4], [0.18, 1.21, 51.06], [-1.69, 2.51, 50.5], [2.75, 4.65, 50.05], [0.29, 5.69, 49.91], [0.15, 3.41, 49.28], [-2.05, 2.02, 48.25], [3.09, 5.03, 47.63], [0.55, 5.82, 47.4], [-0.2, 2.99, 47.02], [-0.31, 0.73, 46.41], [2.7, 4.67, 45.32], [0.8, 5.94, 44.68], [0.04, 3.15, 44.4], [-0.72, 0.37, 44.12], [-2.63, 1.64, 43.49], [0.35, 5.59, 42.38], [0.21, 3.33, 41.74], [-0.55, 0.54, 41.47], [2.22, 6.6, 41.19], [2.08, 4.33, 40.55], [-0.24, 2.98, 39.45], [-0.38, 0.72, 38.81], [-2.91, 1.47, 38.53], [1.63, 3.99, 38.26], [-0.28, 5.26, 37.62], [4.58, 5.62, 36.56], [-2.64, 1.58, 35.92], [1.96, 4.17, 35.66], [1.19, 1.34, 35.3], [-0.78, 2.57, 34.76], [2.32, 6.56, 33.67], [2.24, 4.35, 32.94], [1.57, 1.97, 32.97], [-1.12, 2.27, 32.48], [4.34, 5.35, 32.14], [-1.59, 4.75, 51.06], [-3.46, 6.05, 50.5], [-4.32, 2.88, 50.05], [-6.78, 3.92, 49.91], [-1.62, 6.95, 49.28], [-3.82, 5.56, 48.25], [-3.98, 3.27, 47.63], [-6.52, 4.06, 47.4], [-1.96, 6.53, 47.02], [-2.08, 4.27, 46.41], [-4.37, 2.9, 45.32], [-6.27, 4.17, 44.68], [-1.73, 6.69, 44.4], [-2.49, 3.91, 44.12], [-4.4, 5.18, 43.49], [-6.72, 3.82, 42.38], [-1.56, 6.87, 41.74], [-2.32, 4.08, 41.47], [-4.85, 4.83, 41.19], [-4.99, 2.57, 40.55], [-2.01, 6.52, 39.45], [-2.15, 4.26, 38.81], [-4.68, 5.0, 38.53], [-0.13, 7.52, 38.26], [-2.04, 8.79, 37.62], [-2.58, 3.83, 36.59], [-4.5, 5.11, 35.88], [0.12, 7.68, 35.59], [-0.64, 4.83, 35.3], [-2.63, 5.99, 34.78], [-5.03, 4.83, 33.61], [0.37, 7.75, 33.0], [-0.2, 5.17, 33.01], [-3.0, 5.77, 32.44], [-3.07, 3.47, 32.07], [-3.35, 8.28, 51.06], [-5.23, 9.58, 50.5], [-6.09, 6.42, 50.05], [2.05, 2.15, 49.91], [-8.69, 5.18, 49.28], [-5.59, 9.09, 48.25], [-5.75, 6.8, 47.63], [-8.29, 7.59, 47.4], [-9.03, 4.76, 47.02], [-3.85, 7.8, 46.41], [-6.13, 6.43, 45.32], [-8.04, 7.71, 44.68], [-8.8, 4.92, 44.4], [-4.26, 7.44, 44.12], [-6.17, 8.71, 43.49], [-8.49, 7.36, 42.38], [-8.63, 5.1, 41.74], [-4.09, 7.61, 41.47], [-6.61, 8.37, 41.19], [-6.76, 6.1, 40.55], [-9.08, 4.75, 39.45], [-3.92, 7.79, 38.81], [-6.45, 8.54, 38.53], [-7.2, 5.76, 38.26], [1.49, 1.72, 37.62], [-4.29, 7.4, 36.55], [-6.17, 8.66, 35.86], [-6.92, 6.11, 35.75], [-2.4, 8.29, 35.28], [-4.18, 9.67, 34.64], [-6.43, 8.32, 33.6], [-6.72, 6.21, 32.79], [-2.13, 8.15, 32.9], [-4.56, 9.23, 32.35], [-4.91, 7.03, 31.7]], "relaxed_positions_A": [[-5.3, 7.95, 6.54], [-5.3, 7.96, 8.23], [-1.35, 6.6, 8.51], [-3.95, 6.6, 8.5], [-3.96, 9.31, 8.49], [-6.66, 4.0, 8.49], [-2.65, 5.3, 8.92], [-5.31, 7.96, 10.55], [-2.65, 5.3, 10.64], [-5.3, 7.95, 12.31], [-1.33, 6.63, 12.56], [-3.98, 6.63, 12.56], [-3.98, 9.28, 12.56], [-6.63, 3.98, 12.56], [-2.65, 5.3, 12.82], [-5.3, 7.95, 14.47], [-2.65, 5.3, 14.57], [-5.3, 7.95, 16.23], [-1.33, 6.63, 16.48], [-3.98, 6.63, 16.48], [-3.98, 9.28, 16.48], [-6.63, 3.98, 16.48], [-2.65, 5.3, 16.74], [-5.3, 7.95, 18.39], [-2.65, 5.3, 18.49], [-5.3, 7.95, 20.15], [-1.33, 6.63, 20.4], [-3.98, 6.63, 20.4], [-3.98, 9.28, 20.4], [-6.63, 3.98, 20.4], [-2.65, 5.3, 20.66], [-5.3, 7.95, 22.31], [-2.65, 5.3, 22.41], [-5.3, 7.95, 24.07], [-1.33, 6.63, 24.32], [-3.98, 6.63, 24.32], [-3.98, 9.28, 24.32], [-6.63, 3.98, 24.32], [-2.66, 5.29, 24.57], [-5.35, 8.01, 26.31], [-2.69, 5.26, 26.33], [-5.32, 7.94, 28.03], [-1.3, 6.66, 28.06], [-4.01, 6.64, 28.29], [-4.01, 9.24, 28.5], [-6.6, 3.95, 28.47], [-2.66, 5.28, 28.48], [-2.34, 5.52, 30.14], [-0.0, 2.65, 6.54], [0.01, 2.65, 8.23], [-6.66, 6.6, 8.51], [-9.25, 6.6, 8.5], [1.35, 4.01, 8.49], [3.94, 4.0, 8.49], [-7.95, 5.3, 8.92], [-0.0, 2.66, 10.55], [-7.95, 5.3, 10.64], [0.0, 2.65, 12.31], [-6.63, 6.63, 12.56], [1.33, 1.33, 12.56], [1.33, 3.98, 12.56], [-6.63, 9.28, 12.56], [-7.95, 5.3, 12.82], [0.0, 2.65, 14.47], [-7.95, 5.3, 14.57], [0.0, 2.65, 16.23], [-6.63, 6.63, 16.48], [1.33, 1.33, 16.48], [1.33, 3.98, 16.48], [-6.63, 9.28, 16.48], [-7.95, 5.3, 16.74], [0.0, 2.65, 18.39], [-7.95, 5.3, 18.49], [0.0, 2.65, 20.15], [-6.63, 6.63, 20.4], [1.33, 1.33, 20.4], [1.33, 3.98, 20.4], [-6.63, 9.28, 20.4], [-7.95, 5.3, 20.66], [0.0, 2.65, 22.31], [-7.95, 5.3, 22.41], [0.0, 2.65, 24.07], [-6.63, 6.63, 24.32], [1.33, 1.33, 24.32], [1.33, 3.98, 24.32], [-6.63, 9.28, 24.32], [-7.96, 5.3, 24.63], [-0.03, 2.5, 26.23], [-7.96, 5.29, 26.38], [0.0, 2.61, 27.95], [-6.63, 6.63, 28.42], [1.29, 1.31, 28.45], [1.29, 3.92, 28.24], [-6.63, 9.25, 28.51], [-7.96, 5.28, 28.74], [-7.95, 5.3, 30.46], [-0.0, 7.95, 6.54], [-5.3, 2.65, 8.23], [-1.35, 1.3, 8.51], [1.35, 6.6, 8.5], [-3.96, 4.01, 8.49], [-1.36, 4.0, 8.49], [2.66, 5.3, 8.92], [-5.31, 2.66, 10.55], [2.65, 5.3, 10.64], [0.0, 7.95, 12.31], [-1.33, 1.33, 12.56], [1.33, 6.63, 12.56], [-3.98, 3.98, 12.56], [-1.33, 3.98, 12.56], [2.65, 5.3, 12.82], [0.0, 7.95, 14.47], [2.65, 5.3, 14.57], [0.0, 7.95, 16.23], [-1.33, 1.33, 16.48], [1.33, 6.63, 16.48], [-3.98, 3.98, 16.48], [-1.33, 3.98, 16.48], [2.65, 5.3, 16.74], [0.0, 7.95, 18.39], [2.65, 5.3, 18.49], [0.0, 7.95, 20.15], [-1.33, 1.33, 20.4], [1.33, 6.63, 20.4], [-3.98, 3.98, 20.4], [-1.33, 3.98, 20.4], [2.65, 5.3, 20.66], [0.0, 7.95, 22.31], [2.65, 5.3, 22.41], [0.0, 7.95, 24.07], [-1.33, 1.33, 24.32], [1.33, 6.63, 24.32], [-3.98, 3.98, 24.32], [-1.33, 3.98, 24.32], [2.66, 5.31, 24.61], [-5.22, 2.82, 26.21], [2.69, 5.31, 26.36], [-0.01, 7.95, 27.92], [-1.32, 1.33, 28.54], [1.29, 6.67, 28.31], [-4.0, 3.97, 28.49], [-1.31, 3.91, 28.26], [2.62, 5.29, 28.65], [2.31, 5.22, 30.32], [0.3, 1.3, 51.09], [-1.58, 2.6, 50.54], [2.87, 4.74, 50.08], [0.4, 5.77, 49.94], [0.27, 3.5, 49.32], [-1.93, 2.11, 48.29], [3.21, 5.12, 47.67], [0.66, 5.91, 47.43], [-0.08, 3.08, 47.06], [-0.2, 0.82, 46.44], [2.82, 4.75, 45.35], [0.91, 6.03, 44.71], [0.15, 3.24, 44.44], [-0.6, 0.46, 44.16], [-2.51, 1.73, 43.52], [0.46, 5.68, 42.42], [0.32, 3.42, 41.78], [-0.44, 0.63, 41.5], [2.34, 6.68, 41.23], [2.2, 4.42, 40.59], [-0.13, 3.07, 39.49], [-0.27, 0.81, 38.84], [-2.79, 1.56, 38.57], [1.75, 4.07, 38.29], [-0.16, 5.35, 37.65], [4.62, 5.71, 36.56], [-2.58, 1.66, 35.93], [2.01, 4.2, 35.56], [1.24, 1.45, 35.33], [-0.74, 2.66, 34.75], [2.34, 6.61, 33.65], [2.26, 4.38, 32.96], [1.57, 1.98, 32.91], [-1.08, 2.33, 32.49], [4.33, 5.39, 32.01], [-1.47, 4.83, 51.09], [-3.34, 6.13, 50.54], [-4.2, 2.97, 50.08], [-6.67, 4.0, 49.94], [-1.5, 7.03, 49.32], [-3.7, 5.64, 48.29], [-3.86, 3.35, 47.67], [-6.41, 4.14, 47.43], [-1.85, 6.61, 47.06], [-1.96, 4.35, 46.44], [-4.25, 2.98, 45.35], [-6.16, 4.26, 44.71], [-1.61, 6.77, 44.44], [-2.37, 3.99, 44.16], [-4.28, 5.26, 43.52], [-6.61, 3.91, 42.42], [-1.45, 6.95, 41.78], [-2.2, 4.16, 41.5], [-4.73, 4.92, 41.23], [-4.87, 2.65, 40.59], [-1.89, 6.6, 39.49], [-2.04, 4.34, 38.84], [-4.56, 5.09, 38.57], [-0.02, 7.61, 38.29], [-1.93, 8.88, 37.65], [-2.52, 3.93, 36.58], [-4.41, 5.21, 35.92], [0.18, 7.73, 35.53], [-0.58, 4.94, 35.34], [-2.54, 6.15, 34.79], [-4.92, 4.88, 33.62], [0.42, 7.83, 33.02], [-0.22, 5.22, 32.96], [-2.96, 5.84, 32.51], [-3.03, 3.52, 32.0], [-3.24, 8.37, 51.09], [-5.11, 9.67, 50.54], [-5.97, 6.51, 50.08], [2.17, 2.24, 49.94], [-8.57, 5.27, 49.32], [-5.47, 9.18, 48.29], [-5.63, 6.89, 47.67], [-8.18, 7.68, 47.43], [-8.92, 4.84, 47.06], [-3.73, 7.89, 46.44], [-6.02, 6.52, 45.35], [-7.93, 7.79, 44.71], [-8.68, 5.01, 44.44], [-4.14, 7.53, 44.16], [-6.05, 8.8, 43.52], [-8.37, 7.44, 42.42], [-8.52, 5.18, 41.78], [-3.97, 7.7, 41.5], [-6.5, 8.45, 41.23], [-6.64, 6.19, 40.59], [-8.96, 4.84, 39.49], [-3.8, 7.88, 38.84], [-6.33, 8.63, 38.57], [-7.09, 5.84, 38.29], [1.61, 1.81, 37.65], [-4.24, 7.5, 36.56], [-6.11, 8.75, 35.88], [-6.89, 6.06, 35.62], [-2.34, 8.47, 35.33], [-4.18, 9.77, 34.62], [-6.42, 8.36, 33.58], [-6.7, 6.21, 32.84], [-2.1, 8.36, 32.87], [-4.55, 9.27, 32.35], [-4.87, 7.07, 31.66]], "largest_force_eV_per_A": 0.068}, "notes_on_the_results": {"warnings": ["The slab of WO₃ carries a field, by which its levels are put 0.16 eV lower at the interface than in its middle. The values are less sure for that.", "WO₃'s bare levels, and so the dipole, are those of its partly filled plane, and may be far from a real surface's. So may the line-up, where the crystals hardly bond.", "In r²SCAN's narrower gaps the two crystals' bands overlap, so charge that passes between them may make the offsets too small."]}, "run_times": ["structure search with the learned potential PET-MAD and D3 (249 atoms): 777 s on 16 vCPUs (Intel Xeon).", "r²SCAN+rVV10 potentials and edges of a bulk crystal in our DFT code, 2 runs (5 to 8 atoms): 6 to 8 s each on 16 vCPUs (AMD EPYC, Intel Xeon).", "HSE06 band edges of a bulk crystal in our DFT code, 2 runs (5 to 8 atoms): 5 to 7 s each on 16 vCPUs (AMD EPYC).", "r²SCAN+rVV10 relaxation of a slab in our DFT code, 3 runs (105 to 249 atoms): 83 to 1,700 s each on 16 vCPUs (AMD EPYC, Intel Xeon).", "r²SCAN+rVV10 single point of a slab in our DFT code, 3 runs (105 to 249 atoms): 111 to 450 s each on 16 vCPUs (Intel Xeon)."]}